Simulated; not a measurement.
{"material": "Pbcm PbO(100) on R-3m KLaTe₂(0001)", "family": "junctions of semiconductors and insulators", "design": {"substrate": "KLaTe2", "film": "PbO", "fit": 1}, "method": "One abrupt interface between two stoichiometric slabs in vacuum, at 0 K, with the film strained to the substrate. Indices are on the axes of each space group's standard setting. Each crystal was relaxed beforehand in r²SCAN+rVV10 in VASP. The learned potential PET-MAD ranked its faces and endings, and with D3 chose the arrangement, and but for magnetic metals and some other magnets set the film's thinning and inner displacements and each slab's far face, which DFT holds as they are. r²SCAN+rVV10 in our DFT code (PAW, 480 eV, dipole correction) relaxed up to 6 Å on each side of the interface, and the same atoms of each slab alone, for up to three pairs of endings. The values are those of the pair with the highest work of separation less the cost of its two cuts, which is the potential's less what the bare slabs gain in DFT. Band edges are those of the unstrained bulk crystals in HSE06, plus any spin–orbit shift from r²SCAN in VASP, lined up by the atoms' potentials in each slab's middle, and followed to the interface along any field there.", "check_against_measurements": {"summary": "The valence offsets were compared with published measurements on 103 pairs, whatever face was measured, and the conduction offsets on 40, many of them derived from measured gaps. They were 0.91 and 0.93 eV off (root mean square). Half of the valence offsets were within 0.38 eV, but 19 missed by over 1 eV, and the worst by 3.9 eV. Sorted afterwards, those with a face that is said to be made neutral by a partly filled plane, or with a warning of a field, did no better than predicting no change, and those with a gap of over 6 eV were about 1.2 eV off. The work and the dipole are unchecked. About a fifth of the library was added after this comparison: most of its magnets, ordered alloys and semimetals, every crystal of over 24 atoms, and those with Pr, Nd or a noble gas.", "properties": {"valence offset": {"bar": "missed, with a mean error in a change of 0.92 eV, against a bar of 0.35 and 1.76 for predicting no change", "least_change_taken_as_resolved": "0.95 eV"}, "conduction offset": {"bar": "missed, with a mean error in a change of 0.70 eV, against a bar of 0.35 and 1.42 for predicting no change", "least_change_taken_as_resolved": "0.95 eV"}}}, "known_limit": "Our DFT code often warns that a k-mesh, which is shifted off Γ, lacks the crystal's symmetry. For 107 bulk crystals with that warning, the HSE06 gaps were within 0.1 eV of VASP's. Its effect on the slabs is untested.", "warnings": ["Nothing tests how far the two crystals would react in time, or whether this interface could be grown. Other faces, endings or oxygen contents can give very different values."], "caution": "Some of these results are doubtful; see the notes after them.", "substrate": {"formula": "KLaTe2", "space_group": "R-3m", "lattice_lengths_A": [4.692, 4.692, 24.261], "face": "(0001)", "cells_in_the_ending": 2, "outer_planes_before_relaxing": "K, Te₂ at 2.3 Å", "on_the_relaxed_bare_face": "each element's outermost atom lies at a depth of 0.0 Å for K, 1.9 Å for Te and 3.7 Å for La", "hse06_gap_eV": 1.96, "r2scan_rvv10_gap_without_spin_orbit_coupling_eV": 1.93, "spin_orbit_coupling_included": true, "bare_ionisation_energy_eV": 2.62, "bare_electron_affinity_eV": 0.66}, "film": {"formula": "PbO", "space_group": "Pbcm", "lattice_lengths_A": [5.915, 5.502, 4.724], "face": "(100)", "cells_in_the_ending": 1, "outer_planes_before_relaxing": "Pb₂, O₂ at 0.6 Å, O₂ at 2.2 Å, Pb₂ at 2.7 Å", "on_the_relaxed_bare_face": "each element's outermost atom lies at a depth of 0.0 Å for Pb and 0.6 Å for O", "note": "The lattice lengths are the unstrained crystal's, and the bare levels the strained film's.", "hse06_gap_eV": 2.9, "r2scan_rvv10_gap_without_spin_orbit_coupling_eV": 2.45, "spin_orbit_coupling_included": true, "bare_ionisation_energy_eV": 5.43, "bare_electron_affinity_eV": 2.53}, "fit": "3 cells of PbO(100) on 4 of KLaTe₂(0001), with [001] along [11-20], in 76.3 Å² and 144 atoms; the film is strained by −0.7% and −1.5% in the plane and +1.1% along its normal", "values": {"valence_offset_eV": -2.26, "conduction_offset_eV": -1.32, "work_of_separation_J_per_m2": 0.19, "shortest_distance_across_A": 3.47, "interface_dipole_eV": 0.55, "alignment": "staggered (type II), with the lower conduction edge in PbO and the higher valence edge in KLaTe₂"}, "standard_errors": {}, "definitions": {"valence_offset_eV": "The film's valence edge less the substrate's.", "conduction_offset_eV": "The film's conduction edge less the substrate's.", "work_of_separation_J_per_m2": "The energy to part the interface into two relaxed slabs, with the film still strained.", "shortest_distance_across_A": "The shortest distance between an atom of the substrate and one of the film.", "interface_dipole_eV": "How far joining raises the film's levels against the substrate's, from where a common vacuum level puts them."}, "search": ["the learned potential PET-MAD, with D3's dispersion, relaxed 32 placings, and has a work of separation of 0.28 J/m² for this one", "KLaTe₂(0001) is made neutral by a partly filled outer plane, and ends, before relaxing and in 2 cells of its face, in K, Te₂ at 2.3 Å", "PbO ends, before relaxing and in one cell of its face, in Pb₂, O₂ at 0.6 Å, O₂ at 2.2 Å, Pb₂ at 2.7 Å"], "other_endings": [], "bonding": "shortest distance across 3.47 Å (Pb–K, the film's atom first); contacts within 1.17 times their covalent radii and 0.7 Å of both atoms' shortest: Pb–K 5.2 per nm² at 3.47–3.53 Å", "structure": {"cell_A": [[-2.346, 4.063, 0.0], [-14.075, -8.126, 0.0], [0.0, 0.0, 60.48]], "symbols": "K Te Te La La Te Te K K Te Te La La Te Te K K Te Te La La Te Te K K Te Te La La Te Te K K Te Te La La Te Te K K Te Te La La Te Te K Pb Pb O O O O Pb Pb Pb Pb O O O O Pb Pb Pb Pb O O O O Pb Pb Pb Pb O O O O Pb Pb Pb Pb O O O O Pb Pb Pb Pb O O O O Pb Pb Pb Pb O O O O Pb Pb Pb Pb O O O O Pb Pb Pb Pb O O O O Pb Pb Pb Pb O O O O Pb Pb Pb Pb O O O O Pb Pb Pb Pb O O O O Pb Pb", "substrate_atoms": 48, "positions_from_the_learned_potential_A": [[-4.72, -0.02, 6.73], [-7.05, -1.37, 8.66], [-4.68, 2.71, 8.62], [-2.33, 1.36, 10.4], [-7.06, 1.34, 10.42], [-4.69, 0.0, 12.18], [-7.04, -4.06, 12.18], [-2.35, -1.35, 14.44], [-7.04, -1.35, 14.44], [-4.69, -2.71, 16.71], [-2.35, 1.35, 16.71], [-0.0, 0.0, 18.49], [-4.69, 0.0, 18.49], [-2.35, -1.35, 20.27], [-7.04, -1.35, 20.27], [-2.35, 1.35, 22.53], [-4.69, -2.71, 22.53], [-4.69, -0.0, 24.8], [-0.0, -0.0, 24.8], [-7.05, -1.37, 26.58], [-4.67, 2.72, 26.56], [-2.33, 1.37, 28.32], [-7.04, 1.34, 28.31], [-4.66, -0.01, 30.2], [-11.76, -4.08, 6.73], [-14.09, -5.43, 8.66], [-11.72, -1.35, 8.62], [-9.36, -2.7, 10.4], [-14.1, -2.72, 10.42], [-11.73, -4.06, 12.18], [-14.08, -8.13, 12.18], [-9.38, -5.42, 14.44], [-14.08, -5.42, 14.44], [-11.73, -6.77, 16.71], [-9.38, -2.71, 16.71], [-7.04, -4.06, 18.49], [-11.73, -4.06, 18.49], [-9.38, -5.42, 20.27], [-14.08, -5.42, 20.27], [-9.38, -2.71, 22.53], [-11.73, -6.77, 22.53], [-11.73, -4.06, 24.8], [-7.04, -4.06, 24.8], [-14.1, -5.43, 26.58], [-11.7, -1.34, 26.57], [-9.36, -2.69, 28.32], [-11.76, -6.77, 28.31], [-11.73, -4.03, 30.17], [-8.58, -0.87, 53.75], [-5.13, -1.59, 53.75], [-6.68, 0.22, 53.17], [-7.02, -2.69, 53.18], [-9.36, -4.04, 51.58], [-9.03, -1.14, 51.58], [-7.48, -2.94, 51.01], [-10.92, -2.22, 51.01], [-8.57, -0.88, 47.78], [-5.12, -1.59, 47.78], [-6.68, 0.21, 47.2], [-7.01, -2.7, 47.2], [-9.36, -4.05, 45.61], [-9.02, -1.14, 45.61], [-7.47, -2.94, 45.03], [-10.91, -2.23, 45.03], [-8.57, -0.88, 41.81], [-5.12, -1.59, 41.8], [-6.68, 0.21, 41.22], [-7.01, -2.7, 41.23], [-9.36, -4.05, 39.63], [-9.02, -1.14, 39.63], [-7.47, -2.94, 39.05], [-10.91, -2.23, 39.05], [-8.7, -0.91, 35.84], [-5.26, -1.63, 35.87], [-6.8, 0.17, 35.3], [-7.12, -2.73, 35.25], [-9.45, -4.1, 33.63], [-9.11, -1.18, 33.65], [-7.58, -2.96, 33.06], [-11.0, -2.23, 33.09], [-3.88, 1.83, 53.75], [-14.51, -7.01, 53.75], [-1.99, 2.93, 53.17], [-2.33, 0.02, 53.18], [-4.67, -1.33, 51.58], [-4.34, 1.57, 51.58], [-2.78, -0.23, 51.01], [-6.23, 0.48, 51.01], [-3.87, 1.83, 47.78], [-14.51, -7.01, 47.78], [-1.99, 2.92, 47.2], [-2.32, 0.01, 47.2], [-4.66, -1.34, 45.61], [-4.33, 1.57, 45.61], [-2.78, -0.23, 45.03], [-6.22, 0.47, 45.03], [-3.87, 1.83, 41.81], [-14.51, -7.01, 41.8], [-1.99, 2.92, 41.22], [-2.32, 0.01, 41.23], [-4.66, -1.34, 39.63], [-4.33, 1.57, 39.63], [-2.78, -0.23, 39.05], [-6.22, 0.47, 39.05], [-3.96, 1.78, 35.88], [-14.58, -7.07, 35.86], [-2.08, 2.86, 35.27], [-2.41, -0.04, 35.3], [-4.77, -1.38, 33.68], [-4.44, 1.52, 33.7], [-2.84, -0.31, 33.17], [-6.37, 0.47, 33.16], [-13.27, -3.58, 53.75], [-9.82, -4.3, 53.75], [-11.37, -2.49, 53.17], [-11.72, -5.4, 53.18], [-14.06, -6.75, 51.58], [-13.72, -3.85, 51.58], [-12.17, -5.65, 51.01], [-15.61, -4.93, 51.01], [-13.26, -3.59, 47.78], [-9.82, -4.3, 47.78], [-11.37, -2.5, 47.2], [-11.7, -5.4, 47.2], [-14.05, -6.76, 45.61], [-13.71, -3.85, 45.61], [-12.17, -5.65, 45.03], [-15.6, -4.94, 45.03], [-13.26, -3.59, 41.81], [-9.82, -4.3, 41.8], [-11.37, -2.5, 41.22], [-11.7, -5.4, 41.23], [-14.05, -6.76, 39.63], [-13.71, -3.85, 39.63], [-12.17, -5.65, 39.05], [-15.6, -4.94, 39.05], [-13.35, -3.65, 35.82], [-9.92, -4.34, 35.82], [-11.46, -2.55, 35.23], [-11.81, -5.46, 35.24], [-14.17, -6.82, 33.66], [-13.84, -3.9, 33.64], [-12.27, -5.79, 33.1], [-15.72, -5.05, 33.08]], "relaxed_positions_A": [[-4.72, -0.02, 6.73], [-7.05, -1.37, 8.66], [-4.68, 2.71, 8.62], [-2.33, 1.36, 10.4], [-7.06, 1.34, 10.42], [-4.69, 0.0, 12.18], [-7.04, -4.06, 12.18], [-2.35, -1.35, 14.44], [-7.04, -1.35, 14.44], [-4.69, -2.71, 16.71], [-2.35, 1.35, 16.71], [0.0, 0.0, 18.49], [-4.69, 0.0, 18.49], [-2.35, -1.35, 20.27], [-7.04, -1.35, 20.27], [-2.35, 1.35, 22.53], [-4.69, -2.71, 22.53], [-4.69, 0.0, 24.8], [0.0, 0.0, 24.8], [-7.05, -1.37, 26.56], [-4.67, 2.72, 26.58], [-2.31, 1.38, 28.36], [-7.07, 1.32, 28.35], [-4.67, -0.01, 30.16], [-11.76, -4.08, 6.73], [-14.09, -5.43, 8.66], [-11.72, -1.35, 8.62], [-9.36, -2.7, 10.4], [-14.1, -2.72, 10.42], [-11.73, -4.06, 12.18], [-14.08, -8.13, 12.18], [-9.38, -5.42, 14.44], [-14.08, -5.42, 14.44], [-11.73, -6.77, 16.71], [-9.38, -2.71, 16.71], [-7.04, -4.06, 18.49], [-11.73, -4.06, 18.49], [-9.38, -5.42, 20.27], [-14.08, -5.42, 20.27], [-9.38, -2.71, 22.53], [-11.73, -6.77, 22.53], [-11.73, -4.06, 24.8], [-7.04, -4.06, 24.8], [-14.1, -5.43, 26.56], [-11.71, -1.34, 26.59], [-9.34, -2.68, 28.37], [-11.78, -6.79, 28.35], [-11.73, -4.04, 30.14], [-8.63, -0.9, 53.76], [-5.18, -1.62, 53.75], [-6.74, 0.19, 53.18], [-7.08, -2.72, 53.18], [-9.42, -4.07, 51.59], [-9.09, -1.17, 51.59], [-7.53, -2.97, 51.02], [-10.98, -2.25, 51.01], [-8.62, -0.91, 47.79], [-5.18, -1.62, 47.79], [-6.73, 0.19, 47.21], [-7.07, -2.72, 47.21], [-9.41, -4.08, 45.62], [-9.08, -1.17, 45.62], [-7.53, -2.97, 45.04], [-10.97, -2.26, 45.03], [-8.62, -0.91, 41.81], [-5.18, -1.62, 41.81], [-6.73, 0.19, 41.23], [-7.07, -2.72, 41.23], [-9.41, -4.08, 39.64], [-9.08, -1.17, 39.64], [-7.53, -2.97, 39.06], [-10.97, -2.26, 39.06], [-8.7, -0.92, 35.83], [-5.26, -1.64, 35.88], [-6.79, 0.17, 35.3], [-7.12, -2.73, 35.24], [-9.45, -4.09, 33.64], [-9.11, -1.18, 33.66], [-7.57, -2.97, 33.04], [-11.0, -2.23, 33.08], [-3.94, 1.81, 53.76], [-14.57, -7.04, 53.75], [-2.05, 2.9, 53.18], [-2.39, -0.01, 53.18], [-4.73, -1.36, 51.59], [-4.4, 1.54, 51.59], [-2.84, -0.26, 51.02], [-6.29, 0.46, 51.01], [-3.93, 1.8, 47.79], [-14.56, -7.04, 47.79], [-2.04, 2.89, 47.21], [-2.38, -0.01, 47.21], [-4.72, -1.37, 45.62], [-4.39, 1.54, 45.62], [-2.84, -0.26, 45.04], [-6.27, 0.45, 45.03], [-3.93, 1.8, 41.81], [-14.56, -7.04, 41.81], [-2.04, 2.89, 41.23], [-2.38, -0.01, 41.23], [-4.72, -1.37, 39.64], [-4.39, 1.54, 39.64], [-2.84, -0.26, 39.06], [-6.27, 0.45, 39.06], [-3.95, 1.78, 35.88], [-14.58, -7.07, 35.85], [-2.08, 2.87, 35.26], [-2.41, -0.03, 35.3], [-4.76, -1.39, 33.71], [-4.43, 1.52, 33.71], [-2.84, -0.31, 33.16], [-6.36, 0.46, 33.17], [-13.32, -3.61, 53.76], [-9.88, -4.33, 53.75], [-11.43, -2.52, 53.18], [-11.77, -5.42, 53.18], [-14.11, -6.77, 51.59], [-13.78, -3.87, 51.59], [-12.22, -5.68, 51.02], [-15.67, -4.96, 51.01], [-13.31, -3.62, 47.79], [-9.87, -4.33, 47.79], [-11.43, -2.52, 47.21], [-11.76, -5.43, 47.21], [-14.1, -6.79, 45.62], [-13.77, -3.88, 45.62], [-12.22, -5.68, 45.04], [-15.66, -4.97, 45.03], [-13.31, -3.62, 41.81], [-9.87, -4.33, 41.81], [-11.43, -2.52, 41.23], [-11.76, -5.43, 41.23], [-14.1, -6.79, 39.64], [-13.77, -3.88, 39.64], [-12.22, -5.68, 39.06], [-15.66, -4.97, 39.06], [-13.34, -3.64, 35.82], [-9.91, -4.34, 35.81], [-11.46, -2.54, 35.23], [-11.8, -5.45, 35.24], [-14.16, -6.81, 33.68], [-13.82, -3.9, 33.66], [-12.27, -5.78, 33.1], [-15.71, -5.03, 33.06]], "largest_force_eV_per_A": 0.016}, "notes_on_the_results": {"warnings": ["KLaTe₂'s bare levels, and so the dipole, are those of its partly filled plane, and may be far from a real surface's. So may the line-up, where the crystals hardly bond."]}, "run_times": ["structure search with the learned potential PET-MAD and D3 (144 atoms): 227 s on 16 vCPUs (AMD EPYC).", "r²SCAN+rVV10 potentials and edges of a bulk crystal in our DFT code, 2 runs (4 to 8 atoms): 3 to 5 s each on 16 vCPUs (AMD EPYC).", "HSE06 band edges of a bulk crystal in our DFT code, 2 runs (4 to 8 atoms): 5 to 9 s each on 16 vCPUs (AMD EPYC).", "r²SCAN+rVV10 relaxation of a slab in our DFT code, 3 runs (48 to 144 atoms): 165 to 1,031 s each on 16 vCPUs (Intel Xeon).", "r²SCAN+rVV10 single point of a slab in our DFT code, 3 runs (48 to 144 atoms): 116 to 478 s each on 16 vCPUs (Intel Xeon)."]}